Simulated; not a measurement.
{"formula": "AlZr4S8", "space_group": "F-43m", "property": "plasma frequency and Fermi velocity", "method": {"name": "r²SCAN", "program": "The DFT code and BoltzTraP2 26.3.1", "known_error": "In our tests on 28 metals, its plasma frequencies missed the measured ones by 13% in the median and were mostly too high, most of all in the magnets Fe and FeSn, at 1.7 and 2.6 times the measured."}, "notes": ["BoltzTraP2 interpolated the bands from 105 irreducible k-points. The sums over the Fermi surface are at 300 K, without spin–orbit coupling, averaged over magnetic domains. The plasma frequency is Drude's, unscreened. All electrons are taken to have one mean free path λ, which isn't calculated. Correlations that make electrons heavier are left out.", "These are the figures of the magnetic order that is given, and can change much with that order."], "caution": "The crystal's structure or ground state is in some doubt; see the notes after the results.", "structure": {"cell": {"a": 10.411}, "sites": [["Al", "4a", 0, 0, 0], ["Zr", "16e", 0.3844, 0.3844, 0.3844], ["S", "16e", 0.1267, 0.1267, 0.1267], ["S", "16e", 0.6261, 0.6261, 0.6261]], "relaxed_in": "r²SCAN", "starting_structure": "a guess, made by putting other elements into a structure that a learned potential had relaxed, and scaling its cell"}, "values": {"plasma_frequency_eV": 1.77, "rms_fermi_velocity_1e5_m_per_s": 3.0, "resistivity_times_mean_free_path_1e-16_ohm_m2": 51.7}, "ground_state": {"method": "r²SCAN", "program": "dft", "energy_above_hull_meV_per_atom": 42, "magnetic_order": "antiferromagnetic", "kind_of_order_is_decided_in_this_method": false}, "notes_on_the_results": {"notes": ["On their own k-mesh, these sums have 0.29 states per eV and atom at the Fermi level.", "The remaining notes are on the crystal's structure and ground state.", "The magnetic order is undecided, since the lowest states are too close to rank with confidence. Only some starts reach its moments, and DFT often gives such a metal moments that the real one lacks, so this one's may not be real."]}, "run_times": {"this_property": ["r²SCAN single point with band energies, 5 runs (26 atoms, 216 k-points, spin-polarised): from 34 s (bands at 24 k-points) to 4.0 min (bands at 320 k-points) on 16 vCPUs (AMD EPYC), summing to 10 min.", "BoltzTraP2, band interpolation and Boltzmann transport, 3 runs (26 atoms): from 3 s (14 bands, 24 irreducible k-points) to 3 s (16 bands, 105 irreducible k-points) on 4 vCPUs (AMD EPYC), summing to 9 s.", "Together these used 2.7 vCPU-hours."]}}